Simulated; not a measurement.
{"material": "Pm-3m TbMg(100) on P4/nmm BaHCl(001)", "family": "metals on semiconductors and insulators", "design": {"substrate": "BaHCl", "film": "TbMg", "fit": 1}, "method": "One abrupt interface between two stoichiometric slabs in vacuum, at 0 K, with the film strained to the substrate. Indices are on the axes of each space group's standard setting. Each crystal was relaxed beforehand in r²SCAN+rVV10 in VASP. The learned potential PET-MAD ranked its faces and endings, and with D3 chose the arrangement, and but for magnetic metals and some other magnets set the film's thinning and inner displacements and each slab's far face, which DFT holds as they are. r²SCAN+rVV10 in our DFT code (PAW, 480 eV, dipole correction) relaxed up to 6 Å on each side of the interface, and the same atoms of each slab alone, for up to three pairs of endings. The values are those of the pair with the highest work of separation less the cost of its two cuts, which is the potential's less what the bare slabs gain in DFT. Band edges are those of the unstrained bulk crystals in HSE06, plus any spin–orbit shift from r²SCAN in VASP, lined up by the atoms' potentials in each slab's middle, and followed to the interface along any field there.", "check_against_measurements": {"summary": "The barriers were compared with published measurements on 249 pairs, whatever face was measured and with a pair's two barriers related by its measured gap, and were 0.45 eV off for electrons and 0.53 for holes (root mean square), with the largest misses on wide gaps. Their differences between two substrates under one metal beat predicting none, though for electrons only narrowly without the gaps of over 5 eV, but those between two metals on one substrate didn't: they were 0.44 eV off against 0.38, though 70% of those measured at 0.2 eV or more had the right sign. The works were compared with those of 62 pairs, mostly from liquid drops on ceramics or glass and then raised by 28% (the median by which the solid metals' calculated surface energies exceed their liquids' measured surface tensions), and were 0.76 J/m² too high on average, most of all on nitrides, SiC and diamond, and their differences were worse than predicting none (1.04 against 0.54 J/m²). The dipole is unchecked. Where two metals' barriers were calculated to differ by 0.65 eV or more, the measured difference was typically a third of that, so a ranking of metals is the calculation's, and may not hold in real contacts. The 25 electron barriers that were calculated at 0.6 eV or less, with 1.5 eV or more for holes, were 0.5 eV too low on average. About a fifth of the library was added after this comparison: most of its magnets, ordered alloys and semimetals, every crystal of over 24 atoms, and those with Pr, Nd or a noble gas. Eleven electron barriers with those metals, seven of them Cr's, were then 0.77 eV off, or 0.43 without Cr on BN, which was 2.2 eV too low. Three more were stopped unfinished.", "properties": {"electron barrier": {"bar": "missed, with an error in a change of substrate of 0.63 eV, against a bar of 0.40 and 1.31 for predicting no change", "least_change_taken_as_resolved": "0.65 eV"}, "hole barrier": {"bar": "missed, with an error in a change of substrate of 0.80 eV, against a bar of 0.40 and 1.71 for predicting no change", "least_change_taken_as_resolved": "0.8 eV"}}, "failed": {"a barrier's change between two metals on one substrate": "an error of 0.44 eV, against a bar of 0.40 and 0.38 for predicting no change", "work of separation": "an error in a change of 1.04 J/m², against a bar of 0.45 and 0.54 for predicting no change"}}, "known_limit": "Against measurements of liquid metals on crystals with a gap, this method's works of separation did worse than predicting no change. They are those of ideal, clean faces, and can be many times the measured ones, above all on diamond, SiC and nitrides. Where our DFT code holds a lanthanide's 4f shell in the core, it uses pslibrary's PAW files with an added f projector. That projector was set by agreement with VASP, so a repeat in VASP isn't wholly independent.", "warnings": ["The 4f electrons of Tb are held in the core, as for a trivalent atom, by pslibrary's PAW files with an added f projector that was set by agreement with VASP.", "Nothing tests how far the two crystals would react in time, or whether this interface could be grown. Other faces, endings or oxygen contents can give very different values."], "substrate": {"formula": "BaHCl", "space_group": "P4/nmm", "lattice_lengths_A": [4.369, 4.369, 7.188], "face": "(001)", "cells_in_the_ending": 1, "outer_planes_before_relaxing": "Cl, Ba at 1.0 Å, H₂ at 2.5 Å", "on_the_relaxed_bare_face": "each element's outermost atom lies at a depth of 0.0 Å for Cl, 1.0 Å for Ba and 2.5 Å for H", "hse06_gap_eV": 4.43, "r2scan_rvv10_gap_without_spin_orbit_coupling_eV": 3.65, "spin_orbit_coupling_included": true, "bare_ionisation_energy_eV": 6.41, "bare_electron_affinity_eV": 1.98}, "film": {"formula": "TbMg", "space_group": "Pm-3m", "lattice_lengths_A": [3.788, 3.788, 3.788], "face": "(100)", "cells_in_the_ending": 1, "outer_planes_before_relaxing": "Tb, Mg at 1.9 Å", "on_the_relaxed_bare_face": "each element's outermost atom lies at a depth of 0.0 Å for Tb and 1.7 Å for Mg", "note": "The lattice lengths are the unstrained crystal's, and the bare levels the strained film's.", "bare_work_function_eV": 2.93}, "fit": "5 cells of TbMg(100) on 4 of BaHCl(001), with [02-1] along [100], in 76.4 Å² and 112 atoms; the film is strained by +3.1% and +3.1% in the plane and −3.4% along its normal", "values": {"electron_barrier_eV": 0.45, "hole_barrier_eV": 3.99, "work_of_separation_J_per_m2": 0.57, "shortest_distance_across_A": 2.83, "interface_dipole_eV": 0.51}, "standard_errors": {}, "definitions": {"electron_barrier_eV": "The substrate's conduction edge less the Fermi level.", "hole_barrier_eV": "The Fermi level less the substrate's valence edge.", "work_of_separation_J_per_m2": "The energy to part the interface into two relaxed slabs, with the film still strained.", "shortest_distance_across_A": "The shortest distance between an atom of the substrate and one of the film.", "interface_dipole_eV": "How far joining raises the film's levels against the substrate's, from where a common vacuum level puts them."}, "search": ["the learned potential PET-MAD, with D3's dispersion, relaxed 32 placings of 2 pairs of endings, and has a work of separation of 0.56 J/m² for this one", "BaHCl ends, before relaxing and in one cell of its face, in Cl, Ba at 1.0 Å, H₂ at 2.5 Å", "TbMg ends, before relaxing and in one cell of its face, in Tb, Mg at 1.9 Å", "the potential has no spin, and was given Y in place of Tb"], "other_endings": ["in the same DFT with TbMg ending in Mg, Tb at 1.9 Å, which ranks 0.28 J/m² behind: electron barrier 0.99 eV, hole barrier 3.44 eV, dipole +0.65 eV and work of separation 0.30 J/m², with a bare work function of 3.62 eV for TbMg and Mg–Cl nearest across (its joined cell's furthest atom, of Mg, moved 0.29 Å)"], "bonding": "shortest distance across 2.83 Å (Tb–Cl, the film's atom first); contacts within 1.17 times their covalent radii and 0.7 Å of both atoms' shortest: Tb–Cl 5.2 per nm² at 2.83 Å, Tb–Ba 1.3 per nm² at 4.03 Å", "structure": {"cell_A": [[8.738, 0.0, 0.0], [0.0, 8.738, 0.0], [0.0, 0.0, 48.0]], "symbols": "Cl Ba H H Ba Cl Cl Ba H H Ba Cl Cl Ba H H Ba Cl Cl Ba H H Ba Cl Cl Ba H H Ba Cl Cl Ba H H Ba Cl Cl Ba H H Ba Cl Cl Ba H H Ba Cl Cl Ba H H Ba Cl Cl Ba H H Ba Cl Cl Ba H H Ba Cl Cl Ba H H Ba Cl Mg Tb Mg Tb Mg Tb Mg Tb Mg Tb Mg Tb Mg Tb Mg Tb Mg Tb Mg Tb Mg Tb Mg Tb Mg Tb Mg Tb Mg Tb Mg Tb Mg Tb Mg Tb Mg Tb Mg Tb", "substrate_atoms": 72, "positions_from_the_learned_potential_A": [[2.19, 0.0, 6.52], [0.0, 2.18, 7.56], [8.74, 8.73, 9.05], [2.18, 2.18, 9.05], [2.18, 0.0, 10.54], [0.0, 2.18, 11.53], [2.18, 0.0, 13.74], [0.0, 2.18, 14.73], [0.0, 0.0, 16.23], [2.18, 2.18, 16.23], [2.18, 0.0, 17.73], [0.0, 2.18, 18.72], [2.18, 0.0, 20.92], [8.73, 2.19, 21.87], [8.73, 0.02, 23.42], [2.16, 2.2, 23.45], [2.18, 8.74, 24.86], [8.58, 2.27, 26.03], [2.19, 4.37, 6.52], [0.0, 6.55, 7.56], [8.74, 4.37, 9.05], [2.18, 6.55, 9.05], [2.18, 4.37, 10.54], [0.0, 6.55, 11.53], [2.18, 4.37, 13.74], [0.0, 6.55, 14.73], [0.0, 4.37, 16.23], [2.18, 6.55, 16.23], [2.18, 4.37, 17.73], [0.0, 6.55, 18.72], [2.18, 4.37, 20.92], [0.0, 6.56, 21.87], [0.02, 4.39, 23.45], [2.2, 6.53, 23.45], [2.19, 4.36, 24.94], [0.06, 6.71, 26.03], [6.55, 0.0, 6.52], [4.37, 2.18, 7.56], [4.37, 8.73, 9.05], [6.55, 2.18, 9.05], [6.55, 0.0, 10.54], [4.37, 2.18, 11.53], [6.55, 0.0, 13.74], [4.37, 2.18, 14.73], [4.37, 0.0, 16.23], [6.55, 2.18, 16.23], [6.55, 0.0, 17.73], [4.37, 2.18, 18.72], [6.55, 0.0, 20.92], [4.36, 2.18, 21.87], [4.37, 8.72, 23.42], [6.53, 2.18, 23.42], [6.55, 0.01, 24.94], [4.3, 2.02, 26.02], [6.55, 4.37, 6.52], [4.37, 6.55, 7.56], [4.37, 4.37, 9.05], [6.55, 6.55, 9.05], [6.55, 4.37, 10.54], [4.37, 6.55, 11.53], [6.55, 4.37, 13.74], [4.37, 6.55, 14.73], [4.37, 4.37, 16.23], [6.55, 6.55, 16.23], [6.55, 4.37, 17.73], [4.37, 6.55, 18.72], [6.55, 4.37, 20.92], [4.37, 6.55, 21.87], [4.35, 4.35, 23.45], [6.57, 6.56, 23.42], [6.55, 4.38, 24.85], [4.51, 6.49, 26.02], [4.78, 3.51, 41.48], [5.65, 6.14, 39.62], [4.78, 3.52, 37.77], [5.65, 6.14, 35.96], [4.78, 3.52, 34.13], [5.61, 6.18, 32.29], [4.94, 3.54, 30.46], [5.46, 6.2, 28.59], [6.53, 0.02, 41.48], [7.4, 2.64, 39.62], [6.53, 0.02, 37.77], [7.4, 2.64, 35.96], [6.53, 0.02, 34.13], [7.45, 2.6, 32.29], [6.53, 0.02, 30.34], [7.6, 2.57, 28.6], [1.29, 1.76, 41.48], [2.16, 4.39, 39.62], [1.29, 1.77, 37.77], [2.16, 4.39, 35.96], [1.28, 1.77, 34.13], [2.16, 4.39, 32.29], [1.32, 1.62, 30.46], [2.16, 4.38, 29.03], [3.04, 7.01, 41.48], [3.91, 0.89, 39.62], [3.03, 7.01, 37.77], [3.91, 0.9, 35.96], [3.03, 7.01, 34.13], [3.95, 0.94, 32.29], [3.01, 7.17, 30.46], [3.97, 1.08, 28.59], [8.28, 5.26, 41.48], [0.41, 7.88, 39.62], [8.28, 5.26, 37.77], [0.41, 7.89, 35.96], [8.27, 5.26, 34.13], [0.37, 7.84, 32.29], [8.13, 5.23, 30.45], [0.36, 7.7, 28.6]], "relaxed_positions_A": [[2.19, 0.0, 6.52], [0.0, 2.18, 7.56], [8.74, 8.73, 9.05], [2.18, 2.18, 9.05], [2.18, 0.0, 10.54], [0.0, 2.18, 11.53], [2.18, 0.0, 13.74], [0.0, 2.18, 14.73], [0.0, 0.0, 16.23], [2.18, 2.18, 16.23], [2.18, 0.0, 17.73], [0.0, 2.18, 18.72], [2.18, 0.0, 20.92], [8.73, 2.2, 21.93], [8.75, 0.03, 23.4], [2.15, 2.22, 23.47], [2.18, 8.74, 24.89], [8.54, 2.23, 25.92], [2.19, 4.37, 6.52], [0.0, 6.55, 7.56], [8.74, 4.37, 9.05], [2.18, 6.55, 9.05], [2.18, 4.37, 10.54], [0.0, 6.55, 11.53], [2.18, 4.37, 13.74], [0.0, 6.55, 14.73], [0.0, 4.37, 16.23], [2.18, 6.55, 16.23], [2.18, 4.37, 17.73], [0.0, 6.55, 18.72], [2.18, 4.37, 20.92], [0.02, 6.56, 21.93], [0.03, 4.4, 23.47], [2.21, 6.52, 23.47], [2.18, 4.37, 25.01], [0.04, 6.74, 25.92], [6.55, 0.0, 6.52], [4.37, 2.18, 7.56], [4.37, 8.73, 9.05], [6.55, 2.18, 9.05], [6.55, 0.0, 10.54], [4.37, 2.18, 11.53], [6.55, 0.0, 13.74], [4.37, 2.18, 14.73], [4.37, 0.0, 16.23], [6.55, 2.18, 16.23], [6.55, 0.0, 17.73], [4.37, 2.18, 18.72], [6.55, 0.0, 20.92], [4.35, 2.18, 21.93], [4.36, 8.71, 23.4], [6.52, 2.2, 23.4], [6.55, 0.0, 24.9], [4.33, 2.0, 25.92], [6.55, 4.37, 6.52], [4.37, 6.55, 7.56], [4.37, 4.37, 9.05], [6.55, 6.55, 9.05], [6.55, 4.37, 10.54], [4.37, 6.55, 11.53], [6.55, 4.37, 13.74], [4.37, 6.55, 14.73], [4.37, 4.37, 16.23], [6.55, 6.55, 16.23], [6.55, 4.37, 17.73], [4.37, 6.55, 18.72], [6.55, 4.37, 20.92], [4.38, 6.54, 21.93], [4.34, 4.34, 23.47], [6.58, 6.54, 23.4], [6.55, 4.37, 24.89], [4.55, 6.52, 25.92], [4.79, 3.5, 41.38], [5.66, 6.13, 39.53], [4.79, 3.51, 37.67], [5.66, 6.13, 35.87], [4.79, 3.51, 34.04], [5.62, 6.2, 32.23], [4.97, 3.55, 30.44], [5.41, 6.21, 28.59], [6.54, 0.01, 41.38], [7.41, 2.63, 39.53], [6.54, 0.01, 37.67], [7.41, 2.64, 35.87], [6.54, 0.01, 34.04], [7.45, 2.57, 32.23], [6.54, 0.01, 30.32], [7.67, 2.55, 28.59], [1.3, 1.76, 41.38], [2.17, 4.38, 39.53], [1.3, 1.76, 37.67], [2.17, 4.38, 35.87], [1.29, 1.76, 34.04], [2.17, 4.38, 32.2], [1.34, 1.58, 30.45], [2.17, 4.38, 29.04], [3.04, 7.0, 41.38], [3.92, 0.88, 39.53], [3.04, 7.0, 37.67], [3.91, 0.89, 35.87], [3.04, 7.0, 34.04], [3.98, 0.93, 32.23], [3.0, 7.19, 30.44], [4.0, 1.14, 28.59], [8.29, 5.25, 41.38], [0.42, 7.87, 39.53], [8.29, 5.26, 37.67], [0.42, 7.88, 35.87], [8.28, 5.26, 34.04], [0.35, 7.84, 32.23], [8.1, 5.21, 30.44], [0.34, 7.62, 28.59]], "largest_force_eV_per_A": 0.009}, "run_times": ["structure search with the learned potential PET-MAD and D3 (112 atoms): 112 s on 16 vCPUs (AMD EPYC).", "r²SCAN+rVV10 potentials and edges of a bulk crystal in our DFT code (6 atoms): 5 s on 16 vCPUs (AMD EPYC).", "HSE06 band edges of a bulk crystal in our DFT code (6 atoms): 6 s on 16 vCPUs (AMD EPYC).", "r²SCAN+rVV10 relaxation of a slab in our DFT code, 5 runs (40 to 112 atoms): 25 to 395 s each on 16 vCPUs (Intel Xeon).", "r²SCAN+rVV10 single point of a slab in our DFT code, 5 runs (40 to 112 atoms): 26 to 402 s each on 16 vCPUs (Intel Xeon)."]}